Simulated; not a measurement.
{"formula": "Rb3NbF8", "space_group": "P6_3mc", "property": "Bader charges", "method": {"name": "r²SCAN, with Bader's analysis of the density", "program": "our DFT code", "known_error": "In our tests on over 100 crystals, our DFT code's and VASP's mean charges of an element differed by 0.01 e in the median, and by about 0.3 e at most, in perchlorates, where our DFT code's match a calculation with all the electrons."}, "notes": ["Sites are numbered by element in the order of the structure's list, and are given only where an element's atoms differ by 0.05 e or more.", "A Bader charge is not an oxidation state: in a salt it's usually smaller, and in an alloy it also counts how the atoms share the space.", "Our own script averages the atoms' charges, and gives any maximum of the density on a bond between two like atoms of a non-metal or metalloid to those atoms.", "The remaining notes are on the crystal's structure and ground state.", "The gap of a halide in r²SCAN is typically 25 to 35% too narrow, by our tests."], "values": {"mean_charges_e": {"Rb": 0.92, "Nb": 3.15, "F": -0.74}, "charges_of_unlike_sites_e": {"F1": -0.88, "F2": -0.71, "F3": -0.72, "F4": -0.72}, "mean_basin_volumes_Å3": {"Rb": 25.0, "Nb": 8.5, "F": 15.4}}, "structure": {"cell": {"a": 8.542, "c": 6.551}, "sites": [["Rb", "6c", 0.1566, 0.8434, 0], ["Nb", "2b", "1/3", "2/3", 0.4961], ["F", "2a", 0, 0, 0.255], ["F", "2b", "1/3", "2/3", 0.7958], ["F", "6c", 0.2056, 0.7944, 0.5707], ["F", "6c", 0.4343, 0.5657, 0.2998]], "relaxed_in": "r²SCAN", "starting_structure": "a guess, made by putting other elements into another crystal's structure, and relaxing or resizing it with learned potentials"}, "ground_state": {"method": "r²SCAN", "program": "our DFT code", "energy_above_hull_meV_per_atom": 0, "magnetic_order": "none"}, "run_times": {"this_property": ["Our DFT code, r²SCAN single point with Bader charges (24 atoms, 150 k-points): 52 s on 4 vCPUs (Intel Xeon)."]}}